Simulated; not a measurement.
{"formula": "LaGdTl6", "space_group": "P4/mmm", "property": "orbital make-up of the electronic states", "method": {"name": "r²SCAN, with Löwdin's projections of the states", "program": "our DFT code", "known_error": "In our tests on 61 crystals, our DFT code and VASP agreed within 0.05 eV on a centre and 1 point on a share nine times in ten, but another choice of orbitals often changes a share by 10 to 60% of itself, and typically moves a centre by 0.1 eV, or by 0.3 for an early metal's d and 0.7 for a metal's p."}, "notes": ["Our DFT code projects the states on free atoms' orbitals, made orthogonal by Löwdin's method, and our own script averages over energy, so counts and shares are approximate.", "A shell's centre is the mean energy of the middle 80% of its filled states, over all its element's atoms, and its marks are the means around their 10% and 90% points. Its count includes its share of the bonds, so a formally empty shell has one too.", "r²SCAN puts Gd's filled 4f states about 3 eV too high, and its empty ones too low.", "Energies are from the Fermi level, and states are counted down to −12 eV, or −17 for La 5d, Gd 5d, Tl 6s and Tl 6p. A shell may have gaps between its marks, so its centre is a mean and needn't be a level. Weight in a distant band can pull a mark far out, and the centre too.", "Densities of states are of both spins, and are converged to about 5%, except beside narrow peaks and in dips. Those at the Fermi level are averaged over about 0.1 eV, so beside a steep edge they take in its tail.", "The rest of the states lies in shells that aren't named, such as most elements' outer s, or in no orbital, as between the atoms. Most metals' empty p shells aren't projected on, so their neighbours' counts and shares take in part of that weight.", "The d shells of La and Gd are wide enough to take in part of the neighbours' states, so their weight in the filled states and at the Fermi level can be too high.", "The f shell of La is empty in the free atom, so its count is mixed in from other states, and its weight in the filled states and at the Fermi level depends much on the projection.", "These states are calculated without spin–orbit coupling, which would split Gd 4f and Tl 6p.", "The remaining notes are on the crystal's structure and ground state.", "r²SCAN can choose the wrong magnetic order in a metal."], "structure": {"cell": {"a": 4.806, "c": 9.612}, "sites": [["La", "1a", 0, 0, 0], ["Gd", "1b", 0, 0, 0.5], ["Tl", "1c", 0.5, 0.5, 0], ["Tl", "1d", 0.5, 0.5, 0.5], ["Tl", "4i", 0, 0.5, 0.2557]], "relaxed_in": "r²SCAN", "starting_structure": "a guess, made by putting other elements into another crystal's structure, and relaxing or resizing it with learned potentials"}, "values": {"filled_shells": {"La 5d": {"electrons_per_atom": 2.3, "centre_eV": -2.09, "lower_mark_eV": -7.3, "upper_mark_eV": -0.3}, "La 4f": {"electrons_per_atom": 0.1, "centre_eV": -1.28, "lower_mark_eV": -5.5, "upper_mark_eV": -0.1}, "Gd 5d": {"electrons_per_atom": 2.2, "centre_eV": -2.06, "lower_mark_eV": -7.3, "upper_mark_eV": -0.2}, "Gd 4f": {"electrons_per_atom": 7.0, "centre_eV": -5.97, "lower_mark_eV": -6.0, "upper_mark_eV": -5.9}, "Tl 6s": {"electrons_per_atom": 1.4, "centre_eV": -6.21, "lower_mark_eV": -8.7, "upper_mark_eV": -3.3}, "Tl 6p": {"electrons_per_atom": 1.7, "centre_eV": -2.56, "lower_mark_eV": -7.7, "upper_mark_eV": -0.4}}, "states_at_the_fermi_level_per_eV_per_atom": 0.51, "mean_states_per_eV_per_atom_in_ranges_from_the_fermi_level": {"−1.5 to 0 eV": 0.68, "−0.3 to 0 eV": 0.61, "0 to 0.3 eV": 0.39, "0 to 1.5 eV": 1.03}, "shares_at_the_fermi_level_percent": {"Tl 6p": 48, "Gd 5d": 18, "La 5d": 17, "Tl 6s": 10, "La 4f": 3, "Gd 4f": 1, "the rest": 3}, "states_at_the_fermi_level_per_eV_per_atom_of_its_element": {"La 5d": 0.7, "La 4f": 0.12, "Gd 5d": 0.73, "Gd 4f": 0.061, "Tl 6s": 0.066, "Tl 6p": 0.33}}, "ground_state": {"method": "r²SCAN", "program": "our DFT code", "energy_above_hull_meV_per_atom": 0, "magnetic_order": "antiferromagnetic"}, "notes_on_the_results": {"notes": ["Within 1.5 eV of the Fermi level the density of states, per eV and atom and averaged over about 0.1 eV, is highest (3.27) at +1.20 eV. It stays above half of that from +1.02 to +1.33 eV. Within 1.5 eV of the Fermi level it is lowest (0.38) at +0.20 eV."]}, "run_times": {"this_property": ["Our DFT code, r²SCAN single point with density of states (16 atoms, 6×6×6 k-mesh, 10×10×10 k-mesh for the density of states, spin-polarised): 83 s on 16 vCPUs (Intel Xeon)."]}}